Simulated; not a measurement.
{"formula": "Ag5MgSbO6", "space_group": "P-31c", "property": "orbital make-up of the electronic states", "method": {"name": "r²SCAN, with Löwdin's projections of the states", "program": "our DFT code", "known_error": "In our tests on 61 crystals, our DFT code and VASP agreed within 0.05 eV on a centre and 1 point on a share nine times in ten, but another choice of orbitals often changes a share by 10 to 60% of itself, and typically moves a centre by 0.1 eV, or by 0.3 for an early metal's d and 0.7 for a metal's p."}, "notes": ["Our DFT code projects the states on free atoms' orbitals, made orthogonal by Löwdin's method, and our own script averages over energy, so counts and shares are approximate.", "A shell's centre is the mean energy of the middle 80% of its filled states, over all its element's atoms, and its marks are the means around their 10% and 90% points. Its count includes its share of the bonds, so a formally empty shell has one too.", "What a shell has below the lowest energy that is counted, as in the 2s bands of N, O and F, is left out, so its count can be short.", "Energies are from the valence-band top, and states are counted down to −12 eV, or −17 for Sb 5s. A shell may have gaps between its marks, so its centre is a mean and needn't be a level. Weight in a distant band can pull a mark far out, and the centre too.", "The shares of the highest filled and the lowest empty state are means over any states that are degenerate with them. Those within 0.3 eV can differ, since a flatter band nearby can outweigh that state.", "These states are calculated without spin–orbit coupling, which would split Sb 5p.", "The remaining notes are on the crystal's structure and ground state.", "r²SCAN puts Cu's and Ag's filled d levels too high, so such a compound's gap is typically 0.8 to 1.5 eV too narrow, and can close."], "caution": "Some of these results are doubtful; see the notes after them.", "values": {"filled_shells": {"Ag 4d": {"electrons_per_atom": 9.8, "centre_eV": -3.29, "lower_mark_eV": -5.1, "upper_mark_eV": -1.4}, "Sb 5s": {"electrons_per_atom": 0.7, "centre_eV": -8.85, "lower_mark_eV": -9.0, "upper_mark_eV": -6.1}, "Sb 5p": {"electrons_per_atom": 1.1, "centre_eV": -5.49, "lower_mark_eV": -6.4, "upper_mark_eV": -2.5}, "O 2p": {"electrons_per_atom": 5.1, "centre_eV": -3.49, "lower_mark_eV": -6.2, "upper_mark_eV": -1.0}}, "shares_within_0.3_eV_of_the_valence_band_top_percent": {"Ag 4d": 46, "O 2p": 46, "the rest": 7}, "shares_within_0.3_eV_of_the_conduction_band_bottom_percent": {"Ag 4d": 23, "O 2p": 19, "Sb 5s": 5, "the rest": 53}, "shares_of_the_highest_filled_state_percent": {"O 2p": 49, "Ag 4d": 46, "the rest": 5}, "shares_of_the_lowest_empty_state_percent": {"Ag 4d": 25, "O 2p": 13, "Sb 5s": 5, "the rest": 56}}, "structure": {"cell": {"a": 5.649, "c": 12.541}, "sites": [["Ag", "4e", 0, 0, 0.1146], ["Ag", "6g", 0.5, 0, 0], ["Mg", "2c", "1/3", "2/3", 0.25], ["Sb", "2d", "2/3", "1/3", 0.25], ["O", "12i", 0.0147, 0.3981, 0.6615]], "relaxed_in": "r²SCAN", "starting_structure": "a guess, made by putting other elements into another crystal's structure, and relaxing or resizing it with learned potentials"}, "ground_state": {"method": "r²SCAN", "program": "our DFT code", "energy_above_hull_meV_per_atom": 0, "magnetic_order": "none"}, "notes_on_the_results": {"notes": ["The rest of the states lies in shells that aren't named, such as most elements' outer s, or in no orbital, as between the atoms. At the conduction-band bottom it is so large that the named shells are a poor description. Most metals' empty p shells aren't projected on, so their neighbours' counts and shares take in part of that weight.", "The remaining notes are on the crystal's structure and ground state.", "The ground state's band edges weren't searched for again with spin–orbit coupling, so its gap with that may be too wide."]}, "run_times": {"this_property": ["Our DFT code, r²SCAN single point with density of states (26 atoms, 108 k-points, 720-point k-mesh for the density of states): 26 s on 16 vCPUs (AMD EPYC)."]}}